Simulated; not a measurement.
{"material": "Fddd Ag₂SO₄(011) on Pnma SrHfO₃(001)", "family": "junctions of semiconductors and insulators", "design": {"substrate": "SrHfO3", "film": "Ag2SO4", "fit": 1}, "method": "One abrupt interface between two stoichiometric slabs in vacuum, at 0 K, with the film strained to the substrate. Indices are on the axes of each space group's standard setting. Each crystal was relaxed beforehand in r²SCAN+rVV10 in VASP. The learned potential PET-MAD ranked its faces and endings, and with D3 chose the arrangement, and but for magnetic metals and some other magnets set the film's thinning and inner displacements and each slab's far face, which DFT holds as they are. r²SCAN+rVV10 in our DFT code (PAW, 480 eV, dipole correction) relaxed up to 6 Å on each side of the interface, and the same atoms of each slab alone, for up to three pairs of endings. The values are those of the pair with the highest work of separation less the cost of its two cuts, which is the potential's less what the bare slabs gain in DFT. Band edges are those of the unstrained bulk crystals in HSE06, plus any spin–orbit shift from r²SCAN in VASP, lined up by the atoms' potentials in each slab's middle, and followed to the interface along any field there.", "check_against_measurements": {"summary": "The valence offsets were compared with published measurements on 103 pairs, whatever face was measured, and the conduction offsets on 40, many of them derived from measured gaps. They were 0.91 and 0.93 eV off (root mean square). Half of the valence offsets were within 0.38 eV, but 19 missed by over 1 eV, and the worst by 3.9 eV. Sorted afterwards, those with a face that is said to be made neutral by a partly filled plane, or with a warning of a field, did no better than predicting no change, and those with a gap of over 6 eV were about 1.2 eV off. The work and the dipole are unchecked. About a fifth of the library was added after this comparison: most of its magnets, ordered alloys and semimetals, every crystal of over 24 atoms, and those with Pr, Nd or a noble gas.", "properties": {"valence offset": {"bar": "missed, with a mean error in a change of 0.92 eV, against a bar of 0.35 and 1.76 for predicting no change", "least_change_taken_as_resolved": "0.95 eV"}, "conduction offset": {"bar": "missed, with a mean error in a change of 0.70 eV, against a bar of 0.35 and 1.42 for predicting no change", "least_change_taken_as_resolved": "0.95 eV"}}}, "known_limit": "Our DFT code often warns that a k-mesh, which is shifted off Γ, lacks the crystal's symmetry. For 107 bulk crystals with that warning, the HSE06 gaps were within 0.1 eV of VASP's. Its effect on the slabs is untested.", "warnings": ["Nothing tests how far the two crystals would react in time, or whether this interface could be grown. Other faces, endings or oxygen contents can give very different values."], "substrate": {"formula": "SrHfO3", "space_group": "Pnma", "lattice_lengths_A": [5.779, 8.146, 5.761], "face": "(001)", "cells_in_the_ending": 1, "outer_planes_before_relaxing": "O₂, O at 0.9 Å, Sr₂Hf₂ at 1.3 Å, O at 1.7 Å", "on_the_relaxed_bare_face": "each element's outermost atom lies at a depth of 0.0 Å for O, 0.7 Å for Sr and 1.0 Å for Hf", "hse06_gap_eV": 5.74, "r2scan_rvv10_gap_without_spin_orbit_coupling_eV": 4.77, "spin_orbit_coupling_included": true, "bare_ionisation_energy_eV": 7.16, "bare_electron_affinity_eV": 1.42}, "film": {"formula": "Ag2SO4", "space_group": "Fddd", "lattice_lengths_A": [5.774, 10.155, 12.617], "face": "(011)", "cells_in_the_ending": 1, "outer_planes_before_relaxing": "Ag₂O₂, S₂O₄ at 1.4 Å, Ag₂O₂ at 2.8 Å", "on_the_relaxed_bare_face": "each element's outermost atom lies at a depth of 0.0 Å for O, 0.4 Å for Ag and 1.2 Å for S", "note": "The lattice lengths are the unstrained crystal's, and the bare levels the strained film's.", "hse06_gap_eV": 3.16, "r2scan_rvv10_gap_without_spin_orbit_coupling_eV": 1.77, "spin_orbit_coupling_included": true, "bare_ionisation_energy_eV": 7.07, "bare_electron_affinity_eV": 3.9}, "fit": "1 cell of Ag₂SO₄(011) on 1 of SrHfO₃(001), with [100] along [100], in 47.1 Å² and 140 atoms; the film is strained by +0.6% and +0.1% in the plane and −0.6% along its normal", "values": {"valence_offset_eV": -0.23, "conduction_offset_eV": -2.81, "work_of_separation_J_per_m2": 1.39, "shortest_distance_across_A": 2.27, "interface_dipole_eV": -0.33, "alignment": "staggered (type II), with the lower conduction edge in Ag₂SO₄ and the higher valence edge in SrHfO₃"}, "standard_errors": {}, "definitions": {"valence_offset_eV": "The film's valence edge less the substrate's.", "conduction_offset_eV": "The film's conduction edge less the substrate's.", "work_of_separation_J_per_m2": "The energy to part the interface into two relaxed slabs, with the film still strained.", "shortest_distance_across_A": "The shortest distance between an atom of the substrate and one of the film.", "interface_dipole_eV": "How far joining raises the film's levels against the substrate's, from where a common vacuum level puts them."}, "search": ["the learned potential PET-MAD, with D3's dispersion, relaxed 30 placings of 2 pairs of endings, and has a work of separation of 1.46 J/m² for this one", "SrHfO₃ ends, before relaxing and in one cell of its face, in O₂, O at 0.9 Å, Sr₂Hf₂ at 1.3 Å, O at 1.7 Å", "Ag₂SO₄ ends, before relaxing and in one cell of its face, in Ag₂O₂, S₂O₄ at 1.4 Å, Ag₂O₂ at 2.8 Å"], "other_endings": ["in the same DFT with SrHfO₃ ending in O, O at 0.4 Å, O at 1.2 Å, Sr₂Hf₂ at 1.6 Å (the cut goes through a plane of O₂, and leaves it partly filled, with O), which ranks 0.31 J/m² behind: valence offset −0.35 eV, conduction offset −2.93 eV, dipole −0.70 eV and work of separation 1.21 J/m², with a bare ionisation energy of 7.42 eV for SrHfO₃ and Ag–O nearest across (its joined cell's furthest atom, of O, moved 1.08 Å)"], "bonding": "shortest distance across 2.27 Å (Ag–O, the film's atom first); contacts within 1.17 times their covalent radii and 0.7 Å of both atoms' shortest: Ag–O 8.5 per nm² at 2.27–2.46 Å, O–Hf 4.2 per nm² at 2.31–2.36 Å, O–Sr 6.4 per nm² at 2.62–2.89 Å, Ag–Sr 2.1 per nm² at 2.92 Å", "structure": {"cell_A": [[5.779, 0.0, 0.0], [0.0, 8.146, 0.0], [0.0, 0.0, 51.84]], "symbols": "O O O Sr Hf Hf Sr O O O O O O Sr Hf Hf Sr O O O O O O Sr Hf Hf Sr O O O O O O Sr Hf Hf Sr O O O O O O Sr Hf Hf Sr O O O O O O Sr Hf Hf Sr O O O O O O Sr Hf Hf Sr O O O Ag Ag O O O O S S O O O O Ag Ag Ag Ag O O O O S S O O O O Ag Ag Ag Ag O O O O S S O O O O Ag Ag Ag Ag O O O O S S O O O O Ag Ag Ag Ag O O O O S S O O O O Ag Ag", "substrate_atoms": 70, "positions_from_the_learned_potential_A": [[1.9, 4.03, 6.67], [1.9, 0.05, 6.67], [5.58, 6.11, 7.2], [3.04, 2.04, 7.53], [0.24, 8.1, 7.63], [0.23, 4.12, 7.63], [3.02, 6.11, 7.37], [5.6, 2.04, 7.62], [4.12, 4.26, 8.79], [4.12, 7.96, 8.79], [1.13, 4.31, 9.36], [1.13, 7.91, 9.36], [2.74, 2.04, 10.06], [5.61, 6.11, 10.48], [2.92, 0.01, 10.43], [2.92, 4.07, 10.43], [0.15, 2.04, 10.49], [2.98, 6.11, 10.82], [4.52, 3.78, 11.72], [4.52, 0.29, 11.72], [1.63, 3.78, 12.08], [1.63, 0.29, 12.08], [0.08, 6.11, 12.95], [3.03, 2.04, 13.31], [0.0, 0.0, 13.34], [0.0, 4.07, 13.34], [2.75, 6.11, 13.37], [5.7, 2.04, 13.74], [4.15, 4.36, 14.6], [4.15, 7.85, 14.6], [1.26, 4.36, 14.96], [1.26, 7.85, 14.96], [2.81, 2.04, 15.83], [5.64, 6.11, 16.19], [2.89, 0.0, 16.22], [2.89, 4.07, 16.22], [0.14, 2.04, 16.25], [2.97, 6.11, 16.62], [4.52, 3.78, 17.48], [4.52, 0.29, 17.48], [1.63, 3.78, 17.85], [1.63, 0.29, 17.85], [0.08, 6.11, 18.71], [3.03, 2.04, 19.07], [0.0, 0.0, 19.1], [0.0, 4.07, 19.1], [2.75, 6.11, 19.13], [5.7, 2.04, 19.5], [4.15, 4.36, 20.36], [4.15, 7.85, 20.36], [1.27, 4.37, 20.71], [1.27, 7.85, 20.71], [2.79, 2.04, 21.57], [5.62, 6.1, 21.95], [2.88, 0.01, 22.01], [2.87, 4.06, 22.01], [0.17, 2.04, 22.02], [2.98, 6.11, 22.36], [4.62, 3.82, 23.11], [4.63, 0.23, 23.11], [1.67, 3.83, 23.65], [1.7, 0.25, 23.67], [0.12, 6.1, 24.49], [2.69, 2.1, 25.15], [5.64, 8.14, 24.82], [5.6, 4.07, 24.83], [2.61, 6.12, 24.85], [0.05, 2.03, 25.15], [3.96, 4.23, 25.87], [4.04, 7.94, 25.94], [5.16, 2.99, 44.79], [3.5, 7.08, 44.8], [1.35, 3.81, 45.17], [1.53, 7.9, 45.16], [5.54, 6.5, 44.22], [3.12, 2.42, 44.22], [2.27, 3.63, 44.03], [0.63, 7.71, 44.01], [3.15, 4.82, 43.9], [5.53, 0.75, 43.85], [1.41, 7.52, 42.75], [1.5, 3.48, 42.75], [3.45, 0.78, 42.5], [5.22, 4.86, 42.5], [2.23, 5.68, 41.52], [0.71, 1.62, 41.52], [4.23, 7.03, 41.23], [4.48, 2.95, 41.23], [2.79, 1.63, 40.13], [0.15, 5.71, 40.14], [5.08, 6.92, 40.01], [3.63, 2.85, 40.01], [0.14, 8.14, 39.89], [2.8, 4.07, 39.89], [4.48, 2.74, 38.79], [4.24, 6.81, 38.79], [0.75, 3.99, 38.59], [2.18, 8.06, 38.58], [5.07, 0.84, 37.5], [3.64, 4.91, 37.5], [1.35, 2.09, 37.29], [1.59, 6.16, 37.29], [5.68, 4.83, 36.2], [3.04, 0.76, 36.2], [2.19, 1.98, 36.08], [0.74, 6.05, 36.08], [3.03, 3.2, 35.96], [5.68, 7.27, 35.95], [1.59, 5.94, 34.86], [1.35, 1.87, 34.86], [3.64, 7.19, 34.66], [5.07, 3.12, 34.65], [2.18, 4.04, 33.57], [0.75, 8.11, 33.57], [4.24, 5.29, 33.36], [4.48, 1.21, 33.36], [2.79, 8.04, 32.27], [0.15, 3.97, 32.27], [5.08, 5.18, 32.15], [3.63, 1.11, 32.15], [0.14, 6.4, 32.02], [2.8, 2.33, 32.02], [4.49, 1.04, 30.92], [4.22, 5.07, 30.93], [0.94, 2.15, 30.67], [2.08, 6.19, 30.67], [4.81, 7.18, 29.78], [3.79, 2.96, 29.62], [0.61, 0.52, 28.81], [2.44, 4.51, 28.69], [0.32, 3.32, 28.65], [2.68, 7.48, 28.59], [1.78, 0.27, 27.92], [1.09, 4.46, 28.1], [2.44, 1.58, 27.67], [0.42, 5.73, 28.43], [1.2, 4.31, 26.62], [1.3, 7.86, 26.62], [4.19, 5.99, 27.32], [4.84, 1.64, 27.36]], "relaxed_positions_A": [[1.9, 4.03, 6.67], [1.9, 0.05, 6.67], [5.58, 6.11, 7.2], [3.04, 2.04, 7.53], [0.24, 8.1, 7.63], [0.23, 4.12, 7.63], [3.02, 6.11, 7.37], [5.6, 2.04, 7.62], [4.12, 4.26, 8.79], [4.12, 7.96, 8.79], [1.13, 4.31, 9.36], [1.13, 7.91, 9.36], [2.74, 2.04, 10.06], [5.61, 6.11, 10.48], [2.92, 0.01, 10.43], [2.92, 4.07, 10.43], [0.15, 2.04, 10.49], [2.98, 6.11, 10.82], [4.52, 3.78, 11.72], [4.52, 0.29, 11.72], [1.63, 3.78, 12.08], [1.63, 0.29, 12.08], [0.08, 6.11, 12.95], [3.03, 2.04, 13.31], [0.0, 0.0, 13.34], [0.0, 4.07, 13.34], [2.75, 6.11, 13.37], [5.7, 2.04, 13.74], [4.15, 4.36, 14.6], [4.15, 7.85, 14.6], [1.26, 4.36, 14.96], [1.26, 7.85, 14.96], [2.81, 2.04, 15.83], [5.64, 6.11, 16.19], [2.89, 0.0, 16.22], [2.89, 4.07, 16.22], [0.14, 2.04, 16.25], [2.97, 6.11, 16.62], [4.52, 3.78, 17.48], [4.52, 0.29, 17.48], [1.63, 3.78, 17.85], [1.63, 0.29, 17.85], [0.08, 6.11, 18.71], [3.03, 2.04, 19.07], [0.0, 0.0, 19.1], [0.0, 4.07, 19.1], [2.75, 6.11, 19.13], [5.7, 2.04, 19.5], [4.15, 4.36, 20.36], [4.15, 7.85, 20.36], [1.27, 4.36, 20.73], [1.27, 7.86, 20.74], [2.79, 2.04, 21.6], [5.62, 6.1, 21.93], [2.89, 0.01, 22.0], [2.88, 4.07, 22.0], [0.17, 2.04, 21.98], [3.01, 6.11, 22.36], [4.62, 3.81, 23.13], [4.64, 0.25, 23.12], [1.7, 3.86, 23.68], [1.73, 0.22, 23.69], [0.12, 6.11, 24.51], [2.74, 2.08, 25.11], [5.67, 8.14, 24.79], [5.63, 4.07, 24.82], [2.64, 6.12, 24.83], [0.12, 2.04, 25.16], [4.01, 4.21, 25.92], [4.09, 7.97, 25.96], [5.18, 2.98, 44.8], [3.52, 7.07, 44.8], [1.37, 3.79, 45.18], [1.54, 7.88, 45.17], [5.56, 6.49, 44.23], [3.13, 2.4, 44.23], [2.28, 3.62, 44.04], [0.64, 7.69, 44.02], [3.17, 4.8, 43.91], [5.55, 0.73, 43.86], [1.43, 7.51, 42.76], [1.51, 3.46, 42.76], [3.46, 0.76, 42.5], [5.24, 4.84, 42.51], [2.24, 5.66, 41.53], [0.72, 1.6, 41.53], [4.25, 7.01, 41.23], [4.5, 2.94, 41.23], [2.81, 1.61, 40.14], [0.16, 5.69, 40.14], [5.1, 6.91, 40.02], [3.65, 2.83, 40.02], [0.16, 8.13, 39.9], [2.81, 4.05, 39.89], [4.49, 2.72, 38.8], [4.25, 6.8, 38.8], [0.77, 3.97, 38.6], [2.2, 8.05, 38.59], [5.09, 0.82, 37.51], [3.66, 4.89, 37.51], [1.36, 2.07, 37.3], [1.6, 6.14, 37.3], [5.7, 4.82, 36.21], [3.05, 0.75, 36.21], [2.21, 1.96, 36.09], [0.76, 6.03, 36.09], [3.04, 3.18, 35.96], [5.7, 7.25, 35.96], [1.6, 5.93, 34.87], [1.36, 1.85, 34.87], [3.66, 7.18, 34.67], [5.09, 3.1, 34.66], [2.2, 4.02, 33.58], [0.77, 8.1, 33.58], [4.25, 5.27, 33.37], [4.49, 1.2, 33.37], [2.81, 8.02, 32.28], [0.16, 3.95, 32.28], [5.1, 5.17, 32.15], [3.65, 1.09, 32.15], [0.16, 6.39, 32.03], [2.81, 2.31, 32.03], [4.51, 1.03, 30.94], [4.24, 5.05, 30.95], [0.98, 2.16, 30.62], [2.09, 6.24, 30.62], [4.82, 7.19, 29.75], [3.83, 2.95, 29.59], [0.66, 0.55, 28.84], [2.45, 4.52, 28.75], [0.33, 3.34, 28.67], [2.73, 7.51, 28.61], [1.82, 0.3, 27.93], [1.1, 4.49, 28.13], [2.48, 1.6, 27.67], [0.43, 5.75, 28.51], [1.22, 4.38, 26.65], [1.32, 7.86, 26.65], [4.26, 6.02, 27.27], [4.89, 1.69, 27.34]], "largest_force_eV_per_A": 0.118}, "run_times": ["structure search with the learned potential PET-MAD and D3 (140 atoms): 543 s on 16 vCPUs (AMD EPYC).", "r²SCAN+rVV10 potentials and edges of a bulk crystal in our DFT code, 2 runs (14 to 20 atoms): 7 to 13 s each on 16 vCPUs (AMD EPYC).", "HSE06 band edges of a bulk crystal in our DFT code (20 atoms): 32 s on 60 vCPUs (AMD EPYC).", "HSE06 band edges of a bulk crystal in our DFT code (14 atoms): 24 s on 16 vCPUs (AMD EPYC).", "r²SCAN+rVV10 relaxation of a slab in our DFT code, 5 runs (70 to 140 atoms): 80 to 794 s each on 16 vCPUs (Intel Xeon).", "r²SCAN+rVV10 single point of a slab in our DFT code, 5 runs (70 to 140 atoms): 56 to 739 s each on 16 vCPUs (Intel Xeon)."]}